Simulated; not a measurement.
{"property": "local vibrational modes of a defect", "host": "silicon", "formula": "Si", "defect": "an interstitial C paired with an interstitial C", "symbol": "C_i–C_i", "charge": "-1", "space_group_of_the_host": "Fd-3m", "series": ["Local modes of an interstitial C paired with another defect, in silicon", "Local modes of C_i–C_i in silicon, by charge", "Local modes of C_i–C_i(-1) across hosts"], "method": "Every value is calculated by DFT, and not measured, in the plane-wave PAW program VASP 6.6.1, and is in the meta-GGA r²SCAN unless it's under another method's name. The cell has 216 sites, on the lattice of r²SCAN in our DFT code, with one mean-value k-point, a cutoff of 500 eV and the PAW files C_GW_new and Si. Its charge has a uniform background, and its forces no correction for that. Each run began with a rough one in PBEsol, from neutral atoms, whose mismatch in charge can set off a BRMIX warning there. The form and spin that it starts from were the lowest at this charge in HSE06, in a search of many sites, shapes and spins in our DFT code, on an earlier build, in which this charge is stable for some Fermi levels. That leaves out states whose carrier spreads into the host's bands. Such a search misses a lower form in about 4% of cases. r²SCAN relaxed that start, and moved each light atom (C#1 and C#2) by ±0.02 Å along three axes. The other force constants began as the perfect supercell's in r²SCAN, with guessed springs for new bonds. Those that a local mode needs were then calculated, by further moves along it, until at least 95% of it lay along calculated moves. That analysis is by our own code. To compare methods, r²SCAN, the screened hybrid HSE06 and the GGAs PBEsol and RPBE were each set to relax the defect in a cell of 64 sites with one k-point, and to move it there along the highest of those modes, up to three (only the highest of a degenerate set), allowing for a small change in their shape. All keep that one lattice. Each method's own would change its values. There is no dispersion term, spin–orbit coupling, temperature or zero-point expansion of the lattice.", "lab_check": "For modes of heavier atoms, r²SCAN passed a check against 45 measured lines in semiconductors, with none in an oxide. It found no mode for one. Its harmonic values of the rest were 2.0% off on average and 9% at worst, and its changes between defects in one host were 8% off, with the right sign in 269 of the 270 that were over 3%. HSE06 was about 2% off, and PBEsol and RPBE 3 to 4% too low. Over both H and heavier atoms, 45 isotope shifts were 4.6% off. Most of the measured lines were read in abstracts, reviews and tables, and no mode in a gap of the host's bands was among them.", "known_error": "In four defects in silicon, a 2×2×2 k-mesh changed the local modes in this cell by at most 1.3%. But it changed the two of H beside Pt by 6% and 25%, and H beside Ag didn't converge on it, so a defect with a deep level and a soft bond can be much further off. Harder PAW files at 950 eV changed 115 defects' modes by 0.5% on average and 7% at most. Moving every atom changed three defects' by at most 0.2%. A mode near a band's edge can count as local in one cell and not in another, and one can be missed if it's weakly localised, above all in a gap, or if it lies mostly on a displaced neighbour. Under 1,000 cm⁻¹ HSE06's values, which come from its forces, are now and then rough. ", "definitions": "A local mode here lies outside the perfect crystal's phonon bands (over 1% above their top, or in a gap and 2.5% clear of them), and has at least 30% of its kinetic energy on the light atoms and their neighbours. The defect's other atoms may have modes of their own, which are given apart, and only where they were calculated and lie over 2% above the bands. The point group is that of the atoms within about 3 Å of the defect, to 0.05 Å. Modes that it makes degenerate are given as one, at their mean, since the cell's shape and its k-points can split them, and can lower the point group too. Wavenumbers are harmonic unless they're called anharmonic, and are for each element's commonest isotope. Whether a mode shows in infrared absorption or Raman scattering isn't calculated. A light atom's force constants and own wavenumbers are with every other atom held, along its three principal axes, and aren't lines of a spectrum. Its quartiles are those of the wavenumbers among which its kinetic energy along that axis is shared once all atoms move. Inside the host's bands these are rough, since they rest mostly on the perfect crystal's force constants, and are no sharp lines. A small v is a vacancy.", "notes": ["In the smaller cell, where the methods are compared, r²SCAN, PBEsol and RPBE share the spin between the two C. HSE06 there, and r²SCAN in the larger cell, have it mostly on one.", "In the search this charge was stable over less than 0.15 eV of Fermi levels in HSE06, so it may not occur in equilibrium."], "structure_in_r²SCAN": {"shape": "One C lies between the sites, with 3 Si at 1.76 to 1.81 Å. One C lies between the sites, with 3 Si at 1.78 to 1.85 Å. Those two atoms are 2.67 Å apart. Of the host's other atoms, these have drawn apart: Si–Si from 2.36 to 3.24 Å and Si–Si from 2.36 to 3.29 Å.", "point_group": "C2h", "atoms_Å": {"C#1": "0.000 0.000 0.000", "C#2": "-1.770 0.925 1.765", "Si#3": "1.197 -0.483 -1.198", "Si#4": "-2.980 1.411 2.975", "Si#5": "-0.554 1.607 0.551", "Si#6": "-1.185 -0.690 1.183"}, "largest_force_left_eV/Å": 0.005}, "electrons_in_r²SCAN": {"net_spin_μB": 1, "moments_in_the_atoms'_spheres_μB": {"C#2": 0.29}, "least_gap_within_one_spin_at_the_k_point_eV": 0.33, "energies_of_other_net_spins_above_it_unrelaxed_with_64_sites_and_one_k_point_eV": {"3 μB": 0.58}}, "top_of_the_host's_phonon_bands_in_r²SCAN": "519 cm⁻¹, from the force constants of a perfect cell of 216 sites.", "local_modes": [{"r²SCAN_wavenumber_cm⁻¹": 1150, "degeneracy": 1, "lies": "121% above the host's phonon bands", "motion": "It's shared by C#1 and C#2.", "shares_of_its_kinetic_energy": {"C#1": 0.65, "C#2": 0.23, "Si#3": 0.06, "Si#5": 0.02}, "moves_for_a_longest_of_1": {"C#1": "-0.66 0.35 0.66", "C#2": "0.40 -0.20 -0.39", "Si#3": "0.14 -0.05 -0.14", "Si#4": "-0.07 0.03 0.07", "Si#5": "0.00 -0.11 0.00", "Si#6": "0.04 0.09 -0.04"}, "changes_of_bonds_with_those_moves": {"C#1–Si#3": 1.2, "C#1–Si#5": -0.83, "C#1–Si#6": -0.82, "C#2–Si#4": 0.7, "C#2–Si#6": -0.49, "C#2–Si#5": -0.49}, "direction_of_C#1's_move": "15° from a ⟨111⟩ direction", "isotopes_in_r²SCAN": [{"change": "¹³C in place of ¹²C at C#1 and C#2", "wavenumber_cm⁻¹": 1110, "shift_cm⁻¹": -39.8}, {"change": "³⁰Si in place of ²⁸Si at Si#3", "wavenumber_cm⁻¹": 1147, "shift_cm⁻¹": -2.3}], "by_method_with_64_sites_and_one_k_point_cm⁻¹": {"r²SCAN": 1166, "HSE06": 1174, "PBEsol": 1136, "RPBE": 1138}, "methods'_range_as_%_of_their_mean": 3.3}, {"r²SCAN_wavenumber_cm⁻¹": 1060, "degeneracy": 1, "lies": "104% above the host's phonon bands", "motion": "It's shared by C#1 and C#2.", "shares_of_its_kinetic_energy": {"C#2": 0.63, "C#1": 0.2, "Si#4": 0.08, "Si#6": 0.03, "Si#3": 0.03, "Si#5": 0.03}, "moves_for_a_longest_of_1": {"C#1": "0.37 -0.21 -0.37", "C#2": "0.66 -0.35 -0.66", "Si#3": "-0.10 0.04 0.10", "Si#4": "-0.16 0.06 0.16", "Si#5": "-0.09 0.05 0.09", "Si#6": "-0.09 0.08 0.09"}, "changes_of_bonds_with_those_moves": {"C#1–Si#3": -0.71, "C#1–Si#5": 0.52, "C#1–Si#6": 0.49, "C#2–Si#4": 1.23, "C#2–Si#6": -0.87, "C#2–Si#5": -0.84}, "direction_of_C#2's_move": "15° from a ⟨111⟩ direction", "isotopes_in_r²SCAN": [{"change": "¹³C in place of ¹²C at C#1 and C#2", "wavenumber_cm⁻¹": 1026, "shift_cm⁻¹": -34.6}, {"change": "³⁰Si in place of ²⁸Si at Si#4", "wavenumber_cm⁻¹": 1058, "shift_cm⁻¹": -2.7}], "by_method_with_64_sites_and_one_k_point_cm⁻¹": {"r²SCAN": 1078, "HSE06": 1080, "PBEsol": 1062, "RPBE": 1062}, "methods'_range_as_%_of_their_mean": 1.7}, {"r²SCAN_wavenumber_cm⁻¹": 776, "degeneracy": 1, "lies": "49% above the host's phonon bands", "shares_of_its_kinetic_energy": {"C#1": 0.71, "Si#5": 0.18, "Si#6": 0.09}, "moves_for_a_longest_of_1": {"C#1": "-0.26 -0.93 0.26", "C#2": "0.02 0.07 -0.02", "Si#3": "0.04 0.01 -0.04", "Si#5": "-0.10 0.30 0.10", "Si#6": "0.16 0.07 -0.16"}, "changes_of_bonds_with_those_moves": {"C#1–Si#3": 0.15, "C#1–Si#5": 1.01, "C#1–Si#6": -0.93}, "direction_of_C#1's_move": "21° from a ⟨100⟩ direction", "isotopes_in_r²SCAN": [{"change": "¹³C in place of ¹²C at C#1 and C#2", "wavenumber_cm⁻¹": 754, "shift_cm⁻¹": -21.6}, {"change": "³⁰Si in place of ²⁸Si at Si#5", "wavenumber_cm⁻¹": 771, "shift_cm⁻¹": -4.7}], "by_method_with_64_sites_and_one_k_point_cm⁻¹": {"r²SCAN": 748, "HSE06": 782, "PBEsol": 728, "RPBE": 728}, "methods'_range_as_%_of_their_mean": 7.4}, {"r²SCAN_wavenumber_cm⁻¹": 712, "degeneracy": 1, "lies": "37% above the host's phonon bands", "shares_of_its_kinetic_energy": {"C#2": 0.7, "Si#6": 0.2, "Si#5": 0.09}, "moves_for_a_longest_of_1": {"C#1": "0.02 0.07 -0.02", "C#2": "0.25 0.93 -0.26", "Si#4": "-0.05 -0.02 0.05", "Si#5": "-0.15 -0.10 0.15", "Si#6": "0.08 -0.33 -0.08"}, "changes_of_bonds_with_those_moves": {"C#2–Si#4": 0.15, "C#2–Si#6": 1.01, "C#2–Si#5": -0.91}, "direction_of_C#2's_move": "21° from a ⟨100⟩ direction", "isotopes_in_r²SCAN": [{"change": "¹³C in place of ¹²C at C#1 and C#2", "wavenumber_cm⁻¹": 693, "shift_cm⁻¹": -19.5}, {"change": "³⁰Si in place of ²⁸Si at Si#6", "wavenumber_cm⁻¹": 708, "shift_cm⁻¹": -4.5}]}, {"r²SCAN_wavenumber_cm⁻¹": 551, "degeneracy": 1, "lies": "6% above the host's phonon bands", "motion": "It's mostly a motion of other atoms, with under a tenth of its kinetic energy on C#1 and C#2.", "shares_of_its_kinetic_energy": {"Si#6": 0.39, "Si#5": 0.3, "Si#3": 0.17}, "moves_for_a_longest_of_1": {"C#1": "-0.01 0.19 0.01", "C#2": "0.04 -0.18 -0.04", "Si#3": "0.44 -0.14 -0.46", "Si#4": "-0.04 0.04 0.05", "Si#5": "0.10 0.86 -0.09", "Si#6": "-0.48 -0.74 0.47"}, "changes_of_bonds_with_those_moves": {"C#1–Si#3": 0.72, "C#1–Si#5": 0.54, "C#1–Si#6": 0.96, "C#2–Si#4": 0.17, "C#2–Si#6": 0.17, "C#2–Si#5": 0.46}}], "light_atoms_in_r²SCAN": [{"atom": "C#1", "neighbours_Å": {"Si#3": 1.761, "Si#5": 1.787, "Si#6": 1.811}, "principal_axes": [{"axis": "-0.66 0.35 0.66", "force_constant_eV/Å²": 48.8, "own_wavenumber_cm⁻¹": 1052, "quartiles_cm⁻¹": [1060, 1150, 1150]}, {"axis": "-0.25 -0.94 0.25", "force_constant_eV/Å²": 19.8, "own_wavenumber_cm⁻¹": 670, "quartiles_cm⁻¹": [370, 780, 780]}, {"axis": "0.71 0.00 0.71", "force_constant_eV/Å²": 2.37, "own_wavenumber_cm⁻¹": 232, "quartiles_cm⁻¹": [150, 230, 230]}]}, {"atom": "C#2", "neighbours_Å": {"Si#4": 1.778, "Si#6": 1.814, "Si#5": 1.849}, "principal_axes": [{"axis": "-0.66 0.35 0.66", "force_constant_eV/Å²": 45.1, "own_wavenumber_cm⁻¹": 1011, "quartiles_cm⁻¹": [1060, 1060, 1060]}, {"axis": "-0.24 -0.94 0.24", "force_constant_eV/Å²": 16.6, "own_wavenumber_cm⁻¹": 614, "quartiles_cm⁻¹": [330, 710, 710]}, {"axis": "0.71 0.00 0.71", "force_constant_eV/Å²": 3.91, "own_wavenumber_cm⁻¹": 298, "quartiles_cm⁻¹": [230, 280, 320]}]}], "bonds_by_method_with_64_sites_and_one_k_point_Å": {"mean from C#1 to Si#3, Si#5 and Si#6": {"r²SCAN": 1.795, "HSE06": 1.784, "PBEsol": 1.804, "RPBE": 1.806}, "mean from C#2 to Si#4, Si#6 and Si#5": {"r²SCAN": 1.796, "HSE06": 1.809, "PBEsol": 1.804, "RPBE": 1.806}}, "host_crystal": {"primitive_cell_Å": ["0.0000 2.7221 -2.7221", "-2.7221 -2.7221 0.0000", "0.0000 2.7221 2.7221"], "supercell_matrices": {"216 sites": [[-3, -6, -3], [-3, 0, 3], [-3, 0, -3]], "64 sites": [[-2, -4, -2], [-2, 0, 2], [-2, 0, -2]]}}, "run_times": ["r²SCAN relaxation, force constants and local modes, in VASP, in the main cell (218 atoms): 17,727 s on 32 vCPUs (AMD EPYC).", "r²SCAN relaxation and displacements, in VASP, in the small cell (66 atoms): 906 s on 16 vCPUs (Intel Xeon).", "HSE06 relaxation and displacements, in VASP, in the small cell (66 atoms): 1,958 s on 32 vCPUs (Intel Xeon).", "PBEsol relaxation and displacements, in VASP, in the small cell (66 atoms): 317 s on 16 vCPUs (AMD EPYC).", "RPBE relaxation and displacements, in VASP, in the small cell (66 atoms): 340 s on 16 vCPUs (AMD EPYC).", "r²SCAN single point at another spin, in VASP, in the small cell (66 atoms): 60 s on 16 vCPUs (AMD EPYC)."]}